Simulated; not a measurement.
{"property": "nucleation of a metal on a surface: a small cluster, flat against heaped", "metal": "Co", "atoms": 2, "substrate": "α-cristobalite SiO₂(101) with 2.4 OSiMe₃ and 2.4 OH per nm²", "series": ["Co clusters on α-cristobalite SiO₂(101) with 2.4 OSiMe₃ and 2.4 OH per nm², by the number of atoms", "Clusters of 2 atoms on α-cristobalite SiO₂(101) with 2.4 OSiMe₃ and 2.4 OH per nm², by the metal", "Clusters of 2 Co atoms, by the substrate"], "slab": "The slab was cut from the bulk crystal, with two sheets of tetrahedra. Its lowest layers are held at the bulk's places, and their cut bonds are capped with H. Its top was annealed with the learned potential PET-MAD-S 1.6, and r²SCAN+rVV10 then chose among several forms. SiMe₃ took the place of H in half of the silanols. Its cell has 160 atoms. The groups are crowded, and this is one of several ways to place them.", "method": "Plane-wave PAW DFT, with a dipole correction, a 2×2 k-mesh and 0.03 eV of Gaussian smearing, from which the energies are extrapolated to none. r²SCAN+rVV10 (cutoff 570 eV) chose the structures. PBEsol (510 eV) and rev-vdW-DF2 (510 eV) relaxed those again wherever they give a value, with no wider search. All are on r²SCAN+rVV10's lattice. HSE06+D3(BJ) (510 eV) gives single points on r²SCAN+rVV10's structures. In the DFT code each final energy had a search for lower electronic states with collinear spins, which doesn't try every magnetic order. There is no spin–orbit, zero-point or thermal term, and no vibrations were calculated. The free atom is in each method's lowest state, which needn't be the real atom's.", "search": "The learned potentials PET-MAD-S v1.6.0 and PET-OMat-S v1.0.0 (with D3) and a third one relaxed 406 random, grown and altered starts, some of them as deep as the lone adatom, and any that split or came within 4.3 Å of its periodic image was dropped. r²SCAN+rVV10 at 450 eV on a 1×1 k-mesh shifted off Γ began to relax 32 of their low structures, and went on with 10, of which 6 had the full settings. A potential also chose some of the relaxations' steps, but every structure here ends on DFT's own forces (at most 0.06 eV/Å, or 0.08 in the other relaxed methods).", "definitions": "A cluster is heaped if an atom sits on top of others, or stands over 1.2 Å above one and clearly further from the slab, so an upright one counts. Any other is called flat, and can be tilted, puckered or even three-dimensional. Either may be a saddle. One under which a bond of the slab has parted counts apart, as reacted. Reactions, alloying and defects weren't searched for. But for their difference, the energies are of the lower of flat and heaped, and a positive binding is a gain.", "known_errors": "This method missed our own marks against measurements. In r²SCAN+rVV10, dimers' binding on metals had a median error of 47% (0.09 eV; always guessing the measured median gives 34%), too strong in 6 of 14, with the right sign in 10 of 11 changes over 0.1 eV. Lone atoms' binding, nearly all on metals, had a median error of 26% (0.53 eV; always guessing the measured median gives 15%), too strong in 21 of 26, with the right sign in 48 of 62 changes over 0.1 eV. Whether the flat cluster of six is the lower gave the observed wetting in 50 of 59 pairs, and wrongly said 'wets' in 9 and 'does not wet' in 0, while guessing that metals alone are wetted gets 50. No nitride, silica or passivated face was among these. A search of twice the effort from another seed, on 25 random pairs of this sort, ended over 0.1 eV lower for 8 of 129 structures and as much higher for 1 (by at most 1.2 eV, or 11% of that one's binding against free atoms). It found 6 forms that the first hadn't, and missed 3. With a denser mesh (and a metal one layer thicker) or a wider sheet, the binding per atom of 12 clusters of four against free atoms moved by at most 0.09 eV (2%). Heaped less flat moved by at most 0.11 eV (10% of its mean size), but for one case whose new search missed the lowest heap, by 2.0 eV.", "doubts": ["Some of these results are doubtful; see the notes after them."], "energies_eV": {"heaped less flat, for the whole cluster (positive if flat is lower)": {"r²SCAN+rVV10": 0.16, "PBEsol": 0.02, "rev-vdW-DF2": 0.01, "HSE06+D3(BJ)": 0.07}, "binding per atom, against lone adatoms": {"r²SCAN+rVV10": 0.94, "PBEsol": 1.48, "rev-vdW-DF2": 1.26, "HSE06+D3(BJ)": 0.64}, "binding of the last atom, against a lone adatom": {"r²SCAN+rVV10": 1.88, "PBEsol": 2.96, "rev-vdW-DF2": 2.51, "HSE06+D3(BJ)": 1.27}, "energy per atom over the bulk metal": {"r²SCAN+rVV10": 3.15, "PBEsol": 3.64, "rev-vdW-DF2": 3.33}, "binding per atom, against free atoms": {"r²SCAN+rVV10": 1.74, "PBEsol": 2.18, "rev-vdW-DF2": 1.84, "HSE06+D3(BJ)": 1.23}}, "agreement_on_the_sign": {"heaped less flat, for the whole cluster (positive if flat is lower)": "too close to tell, as a value is within 0.05 eV of zero", "binding per atom, against lone adatoms": "all 4 methods agree"}, "reacted_over_the_lowest_intact_in_r²SCAN+rVV10_eV": -0.63, "structures_in_r²SCAN+rVV10": {"surface_cell_ang": [[12.86, 0.0], [-2.05, 12.69]], "flat": {"shape": "a line", "raised_atoms": 0, "distances_between_neighbours_ang": [2.2], "each_atom's_nearest_in_the_slab_ang": ["O 2.13, H 2.36", "H 2.06, H 2.27, H 2.28, C 2.35"], "heights_over_the_clean_slab's_highest_atom_but_H_ang": [-2.0, -1.71], "largest_move_of_a_slab_atom_but_H_ang": 0.39, "bader_charge_e": 0.2, "atoms'_Hirshfeld_moments_muB": [2.0, 2.0], "moment_of_the_cell_muB": 4.0, "highest_filled_and_lowest_empty_level_on_the_mesh_from_the_vacuum_eV": [-2.96, -1.22], "binding_within_the_cluster_lifted_off_and_frozen_eV": 2.01, "binding_of_that_frozen_cluster_to_the_slab_eV": 1.48, "distance_to_its_periodic_image_ang": 10.7, "atoms_from_its_middle_ang": ["Co -0.17 1.08 -0.14", "Co 0.17 -1.08 0.14"], "nearest_slab_atoms_ang": ["H 0.53 -2.87 1.09", "O -0.93 2.58 -1.45", "H 1.25 -2.94 -0.57", "H 2.01 -0.25 -0.92", "C 0.52 -3.40 0.12", "H 0.14 3.13 0.97", "H -0.48 -3.38 -0.32", "H -1.85 -2.04 1.83", "H -1.30 3.43 -1.18", "O -0.10 0.77 -3.09", "O -1.17 -1.63 -2.47", "Si -0.97 2.12 -3.04", "O 2.84 -0.36 -1.47", "H 2.61 1.63 1.57", "C 0.63 4.12 0.92"]}, "heaped": {"shape": "a line", "raised_atoms": 1, "distances_between_neighbours_ang": [2.18], "each_atom's_nearest_in_the_slab_ang": ["H 2.28, H 2.30, H 2.47", "O 2.05"], "heights_over_the_clean_slab's_highest_atom_but_H_ang": [-0.89, -2.1], "largest_move_of_a_slab_atom_but_H_ang": 0.93, "bader_charge_e": 0.19, "atoms'_Hirshfeld_moments_muB": [2.0, 2.0], "moment_of_the_cell_muB": 4.0, "highest_filled_and_lowest_empty_level_on_the_mesh_from_the_vacuum_eV": [-3.0, -1.53], "binding_within_the_cluster_lifted_off_and_frozen_eV": 2.01, "binding_of_that_frozen_cluster_to_the_slab_eV": 1.32, "distance_to_its_periodic_image_ang": 11.1, "atoms_from_its_middle_ang": ["Co 0.30 -0.85 0.61", "Co -0.30 0.85 -0.61"], "nearest_slab_atoms_ang": ["O -1.28 2.12 -1.89", "H 1.61 -0.74 -1.25", "H -0.68 -2.87 0.10", "H -1.33 -2.37 1.69", "H -1.59 3.00 -1.66", "H -0.79 3.33 0.46", "O -0.62 0.14 -3.35", "C -1.39 -3.14 0.90", "H -2.72 -0.81 -0.61", "H 3.33 -0.42 0.52", "Si -1.43 1.52 -3.42", "O 2.39 -1.07 -1.78", "H 1.70 2.30 1.59", "O 2.27 2.94 -1.18", "H -2.55 3.16 0.32"]}, "reacted": {"shape": "a line", "distances_between_neighbours_ang": [2.28], "each_atom's_nearest_in_the_slab_ang": ["H 1.67, C 1.95, O 2.13", "H 1.62, C 2.01, O 2.16"], "heights_over_the_clean_slab's_highest_atom_but_H_ang": [-1.58, -1.36], "slab_bonds_parted": {"C–H": 1, "C–Si": 1}, "largest_move_of_a_slab_atom_but_H_ang": 3.11, "bader_charge_e": 1.18, "atoms'_Hirshfeld_moments_muB": [1.7, 2.1], "moment_of_the_cell_muB": 4.0, "highest_filled_and_lowest_empty_level_on_the_mesh_from_the_vacuum_eV": [-4.45, -3.06], "distance_to_its_periodic_image_ang": 10.6, "atoms_from_its_middle_ang": ["Co -0.05 -1.14 -0.11", "Co 0.05 1.14 0.11"], "nearest_slab_atoms_ang": ["H -1.18 0.07 0.14", "C 0.84 -2.86 0.09", "C -0.20 2.60 1.46", "O -1.11 -1.41 -1.94", "H 1.61 2.46 -0.53", "O -0.84 2.57 -1.24", "Si 2.01 -0.17 -0.01", "H 0.33 -3.19 1.02", "C 2.38 1.73 -0.24", "H -1.74 -0.67 -1.91", "H 0.48 -3.52 -0.71", "Si -1.20 3.48 0.21", "H 0.72 3.12 1.75", "H -0.77 2.32 2.35", "H 1.90 -3.04 0.26", "H 2.83 2.12 0.67", "O 2.88 -0.83 -1.29", "H 3.11 1.79 -1.05"]}}, "states_in_HSE06+D3(BJ)": {"flat": {"moment_of_the_cell_muB": 4.0, "highest_filled_and_lowest_empty_level_on_the_mesh_from_the_vacuum_eV": [-3.62, -0.77]}, "heaped": {"moment_of_the_cell_muB": 4.0, "highest_filled_and_lowest_empty_level_on_the_mesh_from_the_vacuum_eV": [-3.71, -1.13]}, "clean slab": {"band_edges_from_the_vacuum_on_a_2x2_mesh_through_Gamma_eV": [-7.51, -0.78]}, "D3's_part_of_heaped_less_flat_which_can_jump_with_coordination_eV": 0.07}, "lone_adatom": {"binding_against_the_free_atom_eV": {"r²SCAN+rVV10": 0.8, "PBEsol": 0.7, "rev-vdW-DF2": 0.58, "HSE06+D3(BJ)": 0.59}, "in_r²SCAN+rVV10": {"each_atom's_nearest_in_the_slab_ang": ["O 2.08"], "heights_over_the_clean_slab's_highest_atom_but_H_ang": [-2.02], "largest_move_of_a_slab_atom_but_H_ang": 0.51, "bader_charge_e": 0.15, "atoms'_Hirshfeld_moments_muB": [2.7], "moment_of_the_cell_muB": 3.0, "highest_filled_and_lowest_empty_level_on_the_mesh_from_the_vacuum_eV": [-3.64, -2.06]}}, "free_atom's_unpaired_electrons": {"r²SCAN+rVV10": 3.0, "PBEsol": 3.0, "rev-vdW-DF2": 3.0, "HSE06+D3(BJ)": 3.0}, "bulk_metal_cohesive_energy_eV": {"r²SCAN+rVV10": 4.89, "PBEsol": 5.82, "rev-vdW-DF2": 5.17}, "fcc_Co_over_the_hcp_that_is_the_reference_eV": {"r²SCAN+rVV10": -0.04, "PBEsol": 0.02, "rev-vdW-DF2": 0.02}, "clean_slab_in_r²SCAN+rVV10": {"band_edges_from_the_vacuum_on_a_2x2_mesh_through_Gamma_eV": [-6.86, -0.93]}, "notes_on_the_results": {"doubts": ["Under the lone adatom, a slab atom over 4.5 Å away moved by 0.5 Å, so its energy may include a change of the surface itself.", "The lone adatom lies 2.0 Å below the slab's highest atom but H, and so in the surface or a hollow of it.", "An atom of the flat cluster lies 2.0 Å below the slab's highest atom but H, and so in the surface or a hollow of it.", "Under the heaped cluster, a slab atom over 4.5 Å away moved by 0.9 Å, so its energy may include a change of the surface itself.", "An atom of the heaped cluster lies 2.1 Å below the slab's highest atom but H, and so in the surface or a hollow of it.", "With 2 Co a reacted structure lies lower in r²SCAN+rVV10, so the intact ones that the energies use are only metastable.", "The program questioned the state or energy of the lone adatom in HSE06+D3(BJ) (dispersion_reference_change)."]}, "run_times": ["relaxations with a learned potential, and not DFT, 6 runs (161 to 162 atoms): 1 to 10 s each on one shared H100.", "search for a cluster's structures on the learned potential PET-MAD-S v1.6.0, 2 runs (161 to 162 atoms): 1,005 to 2,192 s each on 8 vCPUs (AMD EPYC).", "search for a cluster's structures on the learned potential PET-OMat-S v1.0.0, 2 runs (161 to 162 atoms): 1,168 to 1,800 s each on 8 vCPUs (AMD EPYC).", "r²SCAN+rVV10 points of a first look at a cluster, in the DFT code, 13 runs (161 to 162 atoms): 425 to 2,006 s each on 8 vCPUs (AMD EPYC, AMD EPYC 9755, Intel Xeon).", "r²SCAN+rVV10 points of a first look at a cluster (first steps chosen on PET-MAD-S v1.6.0, corrected to them), in the DFT code, 8 runs (161 to 162 atoms): 149 to 492 s each on 8 vCPUs (AMD EPYC, AMD EPYC 9755, Intel Xeon).", "r²SCAN+rVV10 points of a first look at a cluster (first steps chosen on PET-OMat-S v1.0.0, corrected to them), in the DFT code, 12 runs (161 to 162 atoms): 200 to 1,067 s each on 8 vCPUs (AMD EPYC, AMD EPYC 9755, Intel Xeon).", "r²SCAN+rVV10 points that relax a cluster, in the DFT code, 9 runs (161 to 162 atoms): 379 to 3,576 s each on 8 vCPUs (AMD EPYC, AMD EPYC 9755, Intel Xeon).", "r²SCAN+rVV10 points that relax a cluster (first steps chosen on PET-MAD-S v1.6.0, corrected to them), in the DFT code, 2 runs (162 atoms): 725 to 1,946 s each on 8 vCPUs (Intel Xeon).", "r²SCAN+rVV10 points that relax a cluster, with the search for lower states, in the DFT code, 6 runs (161 to 162 atoms): 743 to 1,665 s each on 16 vCPUs (AMD EPYC, Intel Xeon, Intel Xeon 6975P-C).", "search for a cluster's structures at the lone adatom's depth, on the learned potential PET-MAD-S v1.6.0, 2 runs (162 atoms): 434 to 533 s each on 16 vCPUs (AMD EPYC).", "search for a cluster's structures at the lone adatom's depth, on the learned potential PET-OMat-S v1.0.0, 2 runs (162 atoms): 255 to 301 s each on 16 vCPUs (AMD EPYC, Intel Xeon).", "r²SCAN+rVV10 points that relax a cluster, with the search for lower states (first steps chosen on PET-MAD-S v1.6.0, corrected to them), in the DFT code (162 atoms): 1,725 s on 16 vCPUs (Intel Xeon).", "r²SCAN+rVV10 points of a first look at a cluster (first steps chosen on PET-MAD-S v1.6.0, corrected to them), in the DFT code, 3 runs (162 atoms): 24 to 30 s each on one H100.", "r²SCAN+rVV10 points of a first look at a cluster (first steps chosen on PET-OMat-S v1.0.0, corrected to them), in the DFT code, 4 runs (162 atoms): 23 to 31 s each on one H100.", "r²SCAN+rVV10 points that relax a cluster (first steps chosen on PET-MAD-S v1.6.0, corrected to them), in the DFT code (162 atoms): 78 s on one H100.", "r²SCAN+rVV10 points that relax a cluster, with the search for lower states (first steps chosen on PET-MAD-S v1.6.0, corrected to them), in the DFT code (162 atoms): 49 s on one H100.", "PBEsol points that relax a cluster, with the search for lower states, in the DFT code, 3 runs (161 to 162 atoms): 994 to 2,087 s each on 16 vCPUs (AMD EPYC, AMD EPYC 9755, Intel Xeon).", "rev-vdW-DF2 points that relax a cluster, with the search for lower states, in the DFT code, 3 runs (161 to 162 atoms): 540 to 1,941 s each on 16 vCPUs (AMD EPYC, Intel Xeon 6975P-C).", "HSE06+D3(BJ) single point of a cluster on its slab, with the search for lower states, in the DFT code, 2 runs (161 to 162 atoms): 5,363 to 6,474 s each on 32 vCPUs (AMD EPYC, AMD EPYC 9755).", "r²SCAN+rVV10 single points of a cluster lifted off its slab, with the search for lower states, in the DFT code, 2 runs (2 atoms): 365 to 462 s each on 8 vCPUs (Intel Xeon).", "HSE06+D3(BJ) single point, with no result as it ran out of memory: 5,862 s on 32 vCPUs (AMD EPYC 9755).", "HSE06+D3(BJ) single point of a cluster on its slab, with the search for lower states, in the DFT code (162 atoms): 220 s on one H100.", "r²SCAN+rVV10 relaxation of a clean slab (160 atoms): 491 s on 16 vCPUs (Intel Xeon).", "test of whether clusters break a slab's bonds, on the learned potential PET-MAD-S v1.6.0 (164 atoms): 714 s on 4 vCPUs (Intel Xeon).", "test of whether clusters break a slab's bonds, on the learned potential PET-OMat-S v1.0.0 (164 atoms): 497 s on 4 vCPUs (Intel Xeon).", "drawing of a cluster's random starts, 14 runs (161 to 166 atoms): 2 to 3 s each on 4 vCPUs (AMD EPYC, Intel Xeon).", "r²SCAN+rVV10 points that relax a cluster (first steps chosen on PET-OMat-S v1.0.0, corrected to them), in the DFT code (161 atoms): 1,453 s on 8 vCPUs (AMD EPYC 9755).", "PBEsol relaxation of a clean slab, 2 runs (160 atoms): 266 to 339 s each on 16 vCPUs (Intel Xeon).", "rev-vdW-DF2 relaxation of a clean slab, 2 runs (160 atoms): 228 to 1,029 s each on 16 vCPUs (AMD EPYC, Intel Xeon).", "r²SCAN+rVV10 single point of a clean slab, with the search for lower states, in the DFT code (160 atoms): 132 s on 16 vCPUs (AMD EPYC).", "r²SCAN+rVV10 states of a free atom in the DFT code (1 atoms): 275 s on 8 vCPUs (AMD EPYC).", "r²SCAN+rVV10 relaxation of a bulk metal in the DFT code, 2 runs (1 to 2 atoms): 14 to 17 s each on 8 vCPUs (AMD EPYC).", "r²SCAN+rVV10 single point of a clean slab, for its band edges, in the DFT code (160 atoms): 9 s on one H200.", "PBEsol single point of a clean slab, with the search for lower states, in the DFT code (160 atoms): 150 s on 16 vCPUs (AMD EPYC).", "PBEsol states of a free atom in the DFT code (1 atoms): 52 s on 8 vCPUs (AMD EPYC).", "PBEsol relaxation of a bulk metal in the DFT code, 2 runs (1 to 2 atoms): 7 to 13 s each on 8 vCPUs (AMD EPYC).", "rev-vdW-DF2 single point of a clean slab, with the search for lower states, in the DFT code (160 atoms): 121 s on 16 vCPUs (AMD EPYC).", "rev-vdW-DF2 states of a free atom in the DFT code (1 atoms): 67 s on 8 vCPUs (AMD EPYC).", "rev-vdW-DF2 relaxation of a bulk metal in the DFT code, 2 runs (1 to 2 atoms): 10 to 15 s each on 8 vCPUs (AMD EPYC).", "HSE06+D3(BJ) single point of a clean slab, with the search for lower states, in the DFT code (160 atoms): 59 s on one H200.", "HSE06+D3(BJ) states of a free atom in the DFT code (1 atoms): 136 s on 8 vCPUs (AMD EPYC).", "HSE06+D3(BJ) single point of a clean slab, for its band edges, in the DFT code (160 atoms): 12 s on one H200."]}